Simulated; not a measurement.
{"formula": "Mn3PdP2", "space_group": "Pmc2_1", "property": "a calculation that gave no result", "of": {"calculation": "magnetocrystalline anisotropy", "settings": {"functional": "r2SCAN", "self-consistent": false}}, "method": {"name": "magnetocrystalline anisotropy, for the crystal as relaxed in r²SCAN", "program": "dft"}, "notes": ["The remaining notes are on the crystal's structure and ground state.", "r²SCAN can give a metal moments that are too large, or that the real one lacks, and can choose the wrong order.", "r²SCAN's large moments on Mn made several metals' volumes over 5% too large in our tests."], "structure": {"cell": {"a": 3.696, "b": 7.288, "c": 6.305}, "sites": [["Mn", "2a", 0, 0.0856, 0], ["Mn", "2a", 0, 0.3171, 0.3941], ["Mn", "2b", 0.5, 0.426, 0.0603], ["Pd", "2b", 0.5, 0.174, 0.6799], ["P", "2a", 0, 0.3854, 0.7756], ["P", "2b", 0.5, 0.142, 0.2819]], "relaxed_in": "r²SCAN", "starting_structure": "a guess, made by putting other elements into another crystal's structure, and relaxing or resizing it with learned potentials"}, "ground_state": {"method": "r²SCAN", "program": "dft", "energy_above_hull_meV_per_atom": 0, "magnetic_order": "ferrimagnetic"}, "notes_on_the_results": {"notes": ["The anisotropy is not settled, since the spins' response to spin–orbit coupling comes out unstable. An unstable response may be the method's fault, or the calculated collinear order may be no minimum."]}, "run_times": {"this_calculation": ["r²SCAN single point with force-theorem magnetic anisotropy, stopped by an error, 3 runs (12 atoms, 250 k-points, spin-polarised): 1.9 to 3.1 min each on 16 vCPUs (Intel Xeon), summing to 6.9 min."]}}